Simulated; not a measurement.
{"material": "P-4m2 InGaSb₂(001) [zincblende (100)] on I4/mmm Sr₂TiO₄(001)", "family": "junctions of semiconductors and insulators", "design": {"substrate": "Sr2TiO4", "film": "InGaSb2", "fit": 1}, "method": "One abrupt interface between two stoichiometric slabs in vacuum, at 0 K, with the film strained to the substrate. Indices are on the axes of each space group's standard setting. Each crystal was relaxed beforehand in r²SCAN+rVV10 in VASP. The learned potential PET-MAD ranked its faces and endings, and with D3 chose the arrangement, and but for magnetic metals and some other magnets set the film's thinning and inner displacements and each slab's far face, which DFT holds as they are. r²SCAN+rVV10 in our DFT code (PAW, 480 eV, dipole correction) relaxed up to 6 Å on each side of the interface, and the same atoms of each slab alone, for up to three pairs of endings. The values are those of the pair with the highest work of separation less the cost of its two cuts, which is the potential's less what the bare slabs gain in DFT. Band edges are those of the unstrained bulk crystals in HSE06, plus any spin–orbit shift, lined up by the atoms' potentials in each slab's middle, and followed to the interface along any field there. The spin–orbit shifts of InGaSb₂ are HSE06's own, on that build. They're how far the whole zone's edges move, against the mean potential, when the coupling is turned on. The spin–orbit shifts of Sr₂TiO₄ are from r²SCAN in VASP.", "check_against_measurements": {"summary": "The valence offsets were compared with published measurements on 103 pairs, whatever face was measured, and the conduction offsets on 40, many of them derived from measured gaps. They were 0.91 and 0.93 eV off (root mean square). Half of the valence offsets were within 0.38 eV, but 19 missed by over 1 eV, and the worst by 3.9 eV. Sorted afterwards, those with a face that is said to be made neutral by a partly filled plane, or with a warning of a field, did no better than predicting no change, and those with a gap of over 6 eV were about 1.2 eV off. The work and the dipole are unchecked. About a fifth of the library was added after this comparison: most of its magnets, ordered alloys and semimetals, every crystal of over 24 atoms, and those with Pr, Nd or a noble gas.", "properties": {"valence offset": {"bar": "missed, with a mean error in a change of 0.92 eV, against a bar of 0.35 and 1.76 for predicting no change", "least_change_taken_as_resolved": "0.95 eV"}, "conduction offset": {"bar": "missed, with a mean error in a change of 0.70 eV, against a bar of 0.35 and 1.42 for predicting no change", "least_change_taken_as_resolved": "0.95 eV"}}}, "known_limit": "Our DFT code often warns that a k-mesh, which is shifted off Γ, lacks the crystal's symmetry. For 107 bulk crystals with that warning, the HSE06 gaps were within 0.1 eV of VASP's. Its effect on the slabs is untested.", "warnings": ["Under this face, InGaSb₂'s ordered cell has planes with unlike shares of In and Ga, where a random alloy's are alike. So its bare levels and the values belong to this ordering and ending, and needn't be the alloy's.", "InGaSb₂ is a small ordered cell, which stands for a crystal whose mixed atoms are usually disordered. Its gap and band edges may differ from a random one's by a few tenths of an eV.", "Nothing tests how far the two crystals would react in time, or whether this interface could be grown. Other faces, endings or oxygen contents can give very different values."], "caution": "Some of these results are doubtful; see the notes after them.", "substrate": {"formula": "Sr2TiO4", "space_group": "I4/mmm", "lattice_lengths_A": [3.881, 3.881, 12.579], "face": "(001)", "cells_in_the_ending": 1, "outer_planes_before_relaxing": "SrO, TiO₂ at 2.0 Å", "on_the_relaxed_bare_face": "each element's outermost atom lies at a depth of 0.0 Å for O, 0.2 Å for Sr and 1.9 Å for Ti", "hse06_gap_eV": 3.53, "r2scan_rvv10_gap_without_spin_orbit_coupling_eV": 2.43, "spin_orbit_coupling_included": true, "bare_ionisation_energy_eV": 4.86, "bare_electron_affinity_eV": 1.32}, "film": {"formula": "InGaSb2", "space_group": "P-4m2", "lattice_lengths_A": [4.445, 4.445, 6.388], "face": "(001)", "cells_in_the_ending": 2, "outer_planes_before_relaxing": "Ga, Sb₂ at 1.5 Å", "on_the_relaxed_bare_face": "each element's outermost atom lies at a depth of 0.0 Å for Sb, 0.0 Å for Ga and 1.8 Å for In", "note": "The lattice lengths are the unstrained crystal's, and the bare levels the strained film's.", "hse06_gap_eV": 0.08, "r2scan_rvv10_gap_without_spin_orbit_coupling_eV": 0.06, "spin_orbit_coupling_included": true, "bare_ionisation_energy_eV": 4.25, "bare_electron_affinity_eV": 4.17}, "fit": "4 cells of InGaSb₂(001) on 5 of Sr₂TiO₄(001), with [010] along [2-10], in 75.3 Å² and 169 atoms; the film is strained by −2.4% and −2.4% in the plane and +2.4% along its normal", "values": {"valence_offset_eV": 3.44, "conduction_offset_eV": -0.01, "work_of_separation_J_per_m2": 0.79, "shortest_distance_across_A": 1.9, "interface_dipole_eV": 2.84, "alignment": "between types I and II, as the two conduction edges are nearly level"}, "standard_errors": {"valence_offset_eV": 0.2, "conduction_offset_eV": 0.2, "interface_dipole_eV": 0.2}, "definitions": {"valence_offset_eV": "The film's valence edge less the substrate's.", "conduction_offset_eV": "The film's conduction edge less the substrate's.", "work_of_separation_J_per_m2": "The energy to part the interface into two relaxed slabs, with the film still strained.", "shortest_distance_across_A": "The shortest distance between an atom of the substrate and one of the film.", "interface_dipole_eV": "How far joining raises the film's levels against the substrate's, from where a common vacuum level puts them.", "standard_errors": "Rough allowances for tied endings, a field in a slab, charge in r²SCAN's bands or a semimetal's gap on the k-mesh. They aren't statistical, and leave out the method's own error."}, "search": ["the learned potential PET-MAD, with D3's dispersion, relaxed 32 placings of 2 pairs of endings, and has a work of separation of 0.87 J/m² for this one", "Sr₂TiO₄ ends, before relaxing and in one cell of its face, in SrO, TiO₂ at 2.0 Å", "InGaSb₂(001) is made neutral by a partly filled outer plane, and ends, before relaxing and in 2 cells of its face, in Ga, Sb₂ at 1.5 Å", "InGaSb₂'s indices are on its ordered cell's axes, and its (001) is the (100) face of its parent zincblende"], "other_endings": ["in the same DFT with InGaSb₂ ending in In, Sb₂ at 1.7 Å, which ranks 0.05 J/m² behind: valence offset +3.18 eV, conduction offset −0.27 eV, dipole +2.42 eV and work of separation 0.78 J/m², with a bare ionisation energy of 4.09 eV for InGaSb₂ and In–O nearest across (its joined cell's furthest atom, of In, moved 1.47 Å; less sure, for a rearranged joined cell and a rearranged bare slab)"], "bonding": "shortest distance across 1.90 Å (Ga–O, the film's atom first); contacts within 1.17 times their covalent radii and 0.7 Å of both atoms' shortest: Ga–O 2.7 per nm² at 1.90 Å, Sb–Sr 5.3 per nm² at 3.25–3.57 Å", "structure": {"cell_A": [[3.881, 7.763, 0.0], [-7.763, 3.881, 0.0], [0.0, 0.0, 56.0]], "symbols": "O Sr Ti O O Sr O O Sr Ti O O Sr O O Sr Ti O O Sr O O Sr Ti O O Sr O O Sr Ti O O Sr O O Sr Ti O O Sr O O Sr Ti O O Sr O O Sr Ti O O Sr O O Sr Ti O O Sr O O Sr Ti O O Sr O O Sr Ti O O Sr O O Sr Ti O O Sr O O Sr Ti O O Sr O O Sr Ti O O Sr O O Sr Ti O O Sr O Ga Sb Sb In In Sb Sb Ga Ga Sb Sb In In Sb Sb Ga Ga Sb Sb In In Sb Sb Ga Ga Sb Sb In In Sb Sb Ga Ga Sb Sb In In Sb Sb Ga Ga Sb Sb In In Sb Sb Ga Ga Sb Sb In In Sb Sb Ga Ga Sb Sb In In Sb Sb Ga", "substrate_atoms": 105, "positions_from_the_learned_potential_A": [[-3.89, 3.88, 6.59], [-1.94, 5.83, 6.76], [-3.88, 3.89, 8.53], [-1.94, 3.88, 8.54], [-3.88, 5.82, 8.54], [-1.94, 5.82, 10.39], [-3.89, 3.88, 10.54], [-1.94, 5.82, 12.86], [-3.88, 3.88, 13.01], [-1.94, 5.82, 14.85], [-3.88, 5.82, 14.85], [-1.94, 3.88, 14.85], [-3.88, 3.88, 16.68], [-1.94, 5.82, 16.84], [-3.74, 3.94, 19.22], [-1.95, 5.91, 19.3], [-3.84, 3.86, 21.07], [-1.94, 3.88, 21.48], [-3.87, 5.77, 21.32], [-1.87, 5.96, 23.13], [0.01, 7.76, 23.0], [-3.89, 7.76, 6.59], [-1.94, 9.71, 6.76], [-3.88, 7.77, 8.53], [-1.94, 7.76, 8.54], [-3.88, 9.7, 8.54], [-1.94, 9.71, 10.39], [-3.89, 7.76, 10.54], [-1.94, 9.7, 12.86], [-3.88, 7.76, 13.01], [-1.94, 9.7, 14.85], [-3.88, 9.7, 14.85], [-1.94, 7.76, 14.85], [-3.88, 7.76, 16.68], [-1.94, 9.7, 16.84], [-3.92, 7.65, 19.14], [-1.98, 9.66, 19.31], [-3.9, 7.74, 21.19], [-1.95, 7.75, 21.11], [-3.88, 9.7, 21.03], [-2.02, 9.65, 22.92], [-4.07, 3.52, 23.5], [3.87, 7.76, 6.59], [-5.82, 5.83, 6.76], [-7.76, 3.89, 8.53], [-5.83, 3.88, 8.54], [-0.0, 1.94, 8.54], [-5.82, 5.82, 10.39], [3.88, 7.76, 10.54], [-5.82, 5.82, 12.86], [-7.76, 3.88, 13.01], [-5.82, 5.82, 14.85], [0.0, 1.94, 14.85], [-5.82, 3.88, 14.85], [-7.76, 3.88, 16.68], [-5.82, 5.82, 16.84], [0.05, 0.11, 19.14], [-5.82, 5.82, 19.32], [-7.74, 3.9, 21.19], [-5.76, 3.89, 21.14], [-0.0, 1.99, 21.32], [-5.82, 5.82, 23.08], [-3.94, 7.83, 23.03], [-0.01, 3.88, 6.59], [1.95, 5.83, 6.76], [0.0, 3.89, 8.53], [1.94, 3.88, 8.54], [-0.0, 5.82, 8.54], [1.94, 5.82, 10.39], [-0.0, 3.88, 10.54], [1.94, 5.82, 12.86], [0.0, 3.88, 13.01], [1.94, 5.82, 14.85], [0.0, 5.82, 14.85], [-5.82, 7.76, 14.85], [0.0, 3.88, 16.68], [1.94, 5.82, 16.84], [-0.13, 3.82, 19.22], [1.98, 5.86, 19.31], [-0.03, 3.9, 21.06], [1.89, 3.87, 21.14], [-0.01, 5.8, 21.1], [2.02, 5.88, 22.91], [-3.83, 11.58, 23.03], [-0.01, 7.76, 6.59], [-1.94, 1.95, 6.76], [0.0, 7.77, 8.53], [1.94, 7.76, 8.54], [-0.0, 9.7, 8.54], [-1.94, 1.94, 10.39], [-0.0, 7.76, 10.54], [-1.94, 1.94, 12.86], [0.0, 7.76, 13.01], [-1.94, 1.94, 14.85], [-3.88, 1.94, 14.85], [1.94, 7.76, 14.85], [0.0, 7.76, 16.68], [-1.94, 1.94, 16.84], [0.0, 7.76, 19.11], [-1.93, 1.85, 19.3], [0.0, 7.76, 21.15], [1.96, 7.77, 21.1], [-3.86, 1.95, 21.1], [-2.0, 1.79, 23.13], [0.2, 4.23, 23.51], [-2.9, 6.78, 49.41], [-6.49, 3.72, 49.38], [-5.14, 7.89, 49.38], [-1.94, 3.87, 47.57], [-5.82, 5.81, 47.57], [-3.87, 4.85, 45.79], [0.0, 2.9, 45.79], [-2.9, 6.78, 44.29], [0.98, 4.84, 44.29], [-6.79, 3.87, 42.76], [-4.85, 7.75, 42.76], [-1.94, 3.87, 41.01], [-5.82, 5.81, 41.01], [-3.88, 4.85, 39.26], [-0.0, 2.9, 39.26], [-2.9, 6.78, 37.74], [0.98, 4.84, 37.74], [-6.79, 3.87, 36.22], [-4.85, 7.75, 36.22], [-1.94, 3.87, 34.47], [-5.82, 5.81, 34.47], [-3.88, 4.85, 32.72], [-0.0, 2.9, 32.72], [-2.9, 6.78, 31.2], [0.98, 4.84, 31.2], [-6.8, 3.81, 29.69], [-4.83, 7.81, 29.69], [-1.93, 3.88, 27.96], [-5.82, 5.81, 28.0], [-3.53, 5.61, 26.33], [-0.35, 2.15, 26.33], [0.49, 4.36, 25.35], [-0.96, 0.96, 49.41], [-0.67, 5.66, 49.38], [-3.2, 2.07, 49.38], [-3.88, 9.69, 47.57], [0.0, 7.75, 47.57], [1.95, 6.79, 45.79], [-1.94, 8.72, 45.79], [-0.96, 0.96, 44.29], [-4.84, 2.9, 44.29], [-0.96, 5.81, 42.76], [-2.91, 1.93, 42.76], [-3.88, 9.69, 41.01], [-0.0, 7.75, 41.01], [1.94, 6.79, 39.26], [-1.94, 8.73, 39.26], [-0.96, 0.96, 37.74], [-4.84, 2.9, 37.74], [-0.96, 5.81, 36.22], [-2.91, 1.93, 36.22], [-3.88, 9.69, 34.47], [-0.0, 7.75, 34.47], [1.94, 6.79, 32.72], [-1.94, 8.73, 32.72], [-0.96, 0.96, 31.2], [-4.84, 2.9, 31.2], [-0.94, 5.83, 29.71], [-2.92, 1.92, 29.7], [-3.87, 9.7, 27.79], [0.01, 7.76, 27.9], [1.78, 6.59, 26.08], [-1.76, 8.93, 26.08], [-4.34, 3.39, 25.34]], "relaxed_positions_A": [[-3.89, 3.88, 6.59], [-1.94, 5.83, 6.76], [-3.88, 3.89, 8.53], [-1.94, 3.88, 8.54], [-3.88, 5.82, 8.54], [-1.94, 5.82, 10.39], [-3.89, 3.88, 10.54], [-1.94, 5.82, 12.86], [-3.88, 3.88, 13.01], [-1.94, 5.82, 14.85], [-3.88, 5.82, 14.85], [-1.94, 3.88, 14.85], [-3.88, 3.88, 16.68], [-1.94, 5.82, 16.84], [-3.76, 3.93, 19.2], [-1.95, 5.9, 19.31], [-3.85, 3.86, 21.06], [-1.94, 3.88, 21.43], [-3.88, 5.77, 21.29], [-1.88, 5.95, 23.12], [0.0, 7.76, 22.98], [-3.89, 7.76, 6.59], [-1.94, 9.71, 6.76], [-3.88, 7.77, 8.53], [-1.94, 7.76, 8.54], [-3.88, 9.7, 8.54], [-1.94, 9.71, 10.39], [-3.89, 7.76, 10.54], [-1.94, 9.7, 12.86], [-3.88, 7.76, 13.01], [-1.94, 9.7, 14.85], [-3.88, 9.7, 14.85], [-1.94, 7.76, 14.85], [-3.88, 7.76, 16.68], [-1.94, 9.7, 16.84], [-3.92, 7.66, 19.11], [-1.97, 9.66, 19.31], [-3.91, 7.74, 21.18], [-1.96, 7.75, 21.1], [-3.88, 9.7, 21.02], [-2.02, 9.65, 22.92], [-4.07, 3.55, 23.44], [3.87, 7.76, 6.59], [-5.82, 5.83, 6.76], [-7.76, 3.89, 8.53], [-5.83, 3.88, 8.54], [-0.0, 1.94, 8.54], [-5.82, 5.82, 10.39], [3.88, 7.76, 10.54], [-5.82, 5.82, 12.86], [-7.76, 3.88, 13.01], [-5.82, 5.82, 14.85], [0.0, 1.94, 14.85], [-5.82, 3.88, 14.85], [-7.76, 3.88, 16.68], [-5.82, 5.82, 16.84], [0.04, 0.1, 19.11], [-5.82, 5.82, 19.32], [-7.74, 3.9, 21.18], [-5.77, 3.89, 21.11], [0.0, 1.99, 21.28], [-5.82, 5.82, 23.1], [-3.95, 7.82, 23.01], [-0.01, 3.88, 6.59], [1.95, 5.83, 6.76], [0.0, 3.89, 8.53], [1.94, 3.88, 8.54], [-0.0, 5.82, 8.54], [1.94, 5.82, 10.39], [-0.0, 3.88, 10.54], [1.94, 5.82, 12.86], [0.0, 3.88, 13.01], [1.94, 5.82, 14.85], [0.0, 5.82, 14.85], [-5.82, 7.76, 14.85], [0.0, 3.88, 16.68], [1.94, 5.82, 16.84], [-0.12, 3.83, 19.2], [1.97, 5.86, 19.31], [-0.03, 3.9, 21.06], [1.89, 3.87, 21.11], [-0.01, 5.81, 21.08], [2.02, 5.88, 22.91], [-3.81, 11.59, 23.01], [-0.01, 7.76, 6.59], [-1.94, 1.95, 6.76], [0.0, 7.77, 8.53], [1.94, 7.76, 8.54], [-0.0, 9.7, 8.54], [-1.94, 1.94, 10.39], [-0.0, 7.76, 10.54], [-1.94, 1.94, 12.86], [0.0, 7.76, 13.01], [-1.94, 1.94, 14.85], [-3.88, 1.94, 14.85], [1.94, 7.76, 14.85], [0.0, 7.76, 16.68], [-1.94, 1.94, 16.84], [0.0, 7.76, 19.09], [-1.93, 1.86, 19.31], [0.0, 7.76, 21.14], [1.96, 7.77, 21.09], [-3.87, 1.95, 21.08], [-2.0, 1.81, 23.12], [0.19, 4.22, 23.45], [-2.9, 6.78, 49.4], [-6.49, 3.73, 49.38], [-5.14, 7.9, 49.37], [-1.93, 3.88, 47.56], [-5.82, 5.82, 47.56], [-3.87, 4.86, 45.78], [0.0, 2.9, 45.78], [-2.9, 6.79, 44.28], [0.98, 4.85, 44.28], [-6.78, 3.87, 42.76], [-4.84, 7.76, 42.76], [-1.94, 3.88, 41.01], [-5.82, 5.82, 41.01], [-3.88, 4.85, 39.26], [0.0, 2.91, 39.26], [-2.9, 6.79, 37.74], [0.98, 4.85, 37.74], [-6.78, 3.87, 36.22], [-4.84, 7.76, 36.22], [-1.94, 3.88, 34.46], [-5.82, 5.82, 34.46], [-3.88, 4.85, 32.71], [0.0, 2.91, 32.71], [-2.9, 6.79, 31.19], [0.98, 4.85, 31.19], [-6.79, 3.82, 29.67], [-4.83, 7.81, 29.67], [-1.93, 3.88, 27.93], [-5.82, 5.82, 27.99], [-3.51, 5.63, 26.28], [-0.35, 2.12, 26.28], [0.49, 4.36, 25.31], [-0.96, 0.96, 49.4], [-0.67, 5.67, 49.38], [-3.19, 2.08, 49.37], [-3.88, 9.7, 47.56], [0.0, 7.76, 47.56], [1.95, 6.8, 45.78], [-1.94, 8.72, 45.78], [-0.96, 0.97, 44.28], [-4.84, 2.91, 44.28], [-0.96, 5.82, 42.76], [-2.9, 1.93, 42.76], [-3.88, 9.7, 41.01], [0.0, 7.76, 41.01], [1.94, 6.79, 39.26], [-1.94, 8.73, 39.26], [-0.96, 0.97, 37.74], [-4.84, 2.91, 37.74], [-0.96, 5.82, 36.22], [-2.9, 1.93, 36.22], [-3.88, 9.7, 34.46], [0.0, 7.76, 34.46], [1.94, 6.79, 32.71], [-1.94, 8.73, 32.71], [-0.96, 0.97, 31.19], [-4.84, 2.91, 31.19], [-0.95, 5.82, 29.68], [-2.92, 1.94, 29.68], [-3.88, 9.7, 27.81], [0.01, 7.76, 27.91], [1.8, 6.64, 26.06], [-1.79, 8.88, 26.06], [-4.36, 3.4, 25.31]], "largest_force_eV_per_A": 0.049}, "notes_on_the_results": {"warnings": ["InGaSb₂'s bare levels, and so the dipole, are those of its partly filled plane, and may be far from a real surface's. So may the line-up, where the crystals hardly bond.", "Spin–orbit coupling may close or invert InGaSb₂'s gap, so its edges may be out by a few tenths of an eV.", "In r²SCAN's narrower gaps the two crystals' bands overlap, so charge that passes between them may make the offsets too small.", "Alone, the slab of InGaSb₂ has rearranged, moving an atom of Ga by 1.4 Å. Its bare levels are that slab's, and the work is measured against it.", "The comparison with measurements had no search of the whole zone, and took every spin–orbit shift from r²SCAN, so it doesn't test how the edges of InGaSb₂ are found here."]}, "run_times": ["structure search with the learned potential PET-MAD and D3 (169 atoms): 371 s on 16 vCPUs (Intel Xeon).", "r²SCAN+rVV10 potentials and edges of a bulk crystal in our DFT code, 2 runs (4 to 7 atoms): 4 s each on 16 vCPUs (AMD EPYC).", "HSE06 band edges of a bulk crystal in our DFT code, 2 runs (4 to 7 atoms): 5 to 6 s each on 16 vCPUs (AMD EPYC).", "r²SCAN+rVV10 relaxation of a slab in our DFT code, 5 runs (64 to 169 atoms): 44 to 779 s each on 16 vCPUs (AMD EPYC, Intel Xeon).", "r²SCAN+rVV10 single point of a slab in our DFT code, 2 runs (169 atoms): 324 to 488 s each on 60 vCPUs (AMD EPYC).", "r²SCAN+rVV10 single point of a slab in our DFT code, 3 runs (64 to 105 atoms): 51 to 101 s each on 16 vCPUs (AMD EPYC).", "HSE06 band edges of Sr₂TiO₄, at listed points and over the zone, in our DFT code (7 atoms): 10 s on 16 vCPUs (AMD EPYC).", "HSE06 band edges of InGaSb₂, at listed points and over the zone, in our DFT code (4 atoms): 8 s on 16 vCPUs (AMD EPYC).", "HSE06 band edges of InGaSb₂ over the zone, without and with spin–orbit coupling, each started from r²SCAN, in our DFT code (4 atoms): 70 s on 16 vCPUs (Intel Xeon)."]}